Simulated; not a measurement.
{"formula": "Ca3Pd6Sn5", "space_group": "Pmmn", "property": "Bader charges", "method": {"name": "r²SCAN, with Bader's analysis of the density", "program": "our DFT code", "known_error": "In our tests on over 100 crystals, our DFT code's and VASP's mean charges of an element differed by 0.01 e in the median, and by about 0.3 e at most, in perchlorates, where our DFT code's match a calculation with all the electrons."}, "notes": ["Sites are numbered by element in the order of the structure's list, and are given only where an element's atoms differ by 0.05 e or more.", "A Bader charge is not an oxidation state: in a salt it's usually smaller, and in an alloy it also counts how the atoms share the space.", "Our own script averages the atoms' charges, and gives any maximum of the density on a bond between two like atoms of a non-metal or metalloid to those atoms.", "Electrons between the atoms, as in an electride, count as an atom's unless the density has a maximum there.", "The values leave out spin–orbit coupling."], "structure": {"origin_choice": 2, "cell": {"a": 4.521, "b": 13.339, "c": 9.73}, "sites": [["Ca", "2a", 0.25, 0.25, 0.2317], ["Ca", "4e", 0.25, 0.5564, 0.2534], ["Pd", "2b", 0.25, 0.75, 0.0783], ["Pd", "2b", 0.25, 0.75, 0.4452], ["Pd", "4e", 0.25, 0.1242, 0.9678], ["Pd", "4e", 0.25, 0.5807, 0.6328], ["Sn", "2a", 0.25, 0.25, 0.7516], ["Sn", "4e", 0.25, 0.1122, 0.5106], ["Sn", "4e", 0.25, 0.5802, 0.9072]], "relaxed_in": "r²SCAN", "starting_structure": "a guess, made by putting other elements into another crystal's structure, and relaxing or resizing it with learned potentials"}, "values": {"mean_charges_e": {"Ca": 1.41, "Pd": -0.79, "Sn": 0.1}, "charges_of_unlike_sites_e": {"Pd1": -0.59, "Pd2": -0.63, "Pd3": -0.83, "Pd4": -0.94, "Sn1": 0.16, "Sn2": 0.03, "Sn3": 0.15}, "mean_basin_volumes_Å3": {"Ca": 13.9, "Pd": 22.5, "Sn": 23.3}}, "ground_state": {"method": "r²SCAN", "program": "our DFT code", "energy_above_hull_meV_per_atom": 9, "magnetic_order": "none"}, "run_times": {"this_property": ["Our DFT code, r²SCAN single point with Bader charges (28 atoms, 162 k-points): 76 s on 16 vCPUs (Intel Xeon)."]}}